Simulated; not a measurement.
{"reaction": "Ta((CH3)3CN)(N(CH3)2)3 + CH3CH(CH3)OH → Ta(CH3CH(CH3)O)((CH3)3CN)(N(CH3)2)2 + HN(CH3)2", "what": "Protolysis in the gas: the CH3CH(CH3)O of CH3CH(CH3)OH takes the place of N(CH3)2 on Ta, and that leaves with its H.", "abbreviations": {"(CH3)3CN": "tert-butylimido, bound by N", "CH3CH(CH3)O": "isopropoxide"}, "about": "One reaction of two uncharged molecules in the gas. The first is a precursor for atomic layer or chemical vapour deposition, a fragment of one or the product of its earlier exchanges, and the other a co-reactant, etchant, by-product or radical that it may meet. Such reactions run where doses overlap, and are only analogues of those on a surface. The reaction was listed by rule, so the same pair may react faster in another way, and its molecules may never have been made. Each is taken as a monomer, though some, such as BH3 and many of Al's, dimerise. Formulas show which atoms are joined, and no multiple bonds.", "method": {"program": "PySCF 2.15.1, in Gaussian basis sets with density fitting. Elements beyond Kr have scalar-relativistic core potentials, and lighter ones no relativity.", "search": "The learned potential OrbMol-v2 searched each molecule's shapes, conformers and spins. It sought the path from random guesses with the bonds half made, and by drawing the free molecules together, and followed each saddle down on both sides. Isomers of one complex are taken to interconvert freely.", "structures": "The lowest few forms of each molecule and the lowest path's saddles were relaxed in ωB97X-D3(BJ), in def2-TZVP with def2-SVP on C and H. So were that path's intermediates, and the reactants' complex and the deepest one where the potential binds them by over 34 kJ/mol, in one whole spin. That functional also gave the harmonic vibrations (by finite differences), the dipoles, the Mayer bond orders and the Hirshfeld charges, whose free atoms are spherical, spin-restricted Hartree–Fock ones.", "energies": "Single points on those structures in def2-TZVPD, with no counterpoise correction. ωB97M-V is the main method, and each molecule has the spin that is lowest in it. Open shells are unrestricted, and so is a singlet saddle, pair's complex or molecule with a partly filled d shell, where ωB97X-D3(BJ) finds that lower. Those states were tested for stability only in that functional, from which the others start. The d⁰ molecules of Cr, Ru and Os were tested too, unless a doubt says otherwise, but are taken as open shells only where all four functionals prefer that by 8 kJ/mol or more, since exact exchange favours it. Other singlet molecules are restricted and untested. r²SCAN has no exact exchange, and usually puts barriers too low. Spin–orbit coupling is left out, but for the levels of free O, OH and halogen atoms, which are from separate first-order PBE0 runs in our DFT code.", "thermal_terms": "Ideal gases at 1 bar, of rigid rotors with unscaled harmonic vibrations, each in one conformer. The entropy of modes under about 100 cm⁻¹ is damped by Grimme's formula. All the methods share these terms.", "rates": "Transition-state theory from the free reactants over each saddle, with Eckart's tunnelling. That is in series with their meeting, as hard spheres 5 Å across, and with the products' parting, by detailed balance with such a meeting (or for a single product, with its falling apart at kT/h). They're forward rates, in the limit of high pressure, with any complex in a steady state. An error of 10 kJ/mol changes one eightfold at 300 °C. The shared entropies' error can be tenfold too, and isn't in the spread."}, "known_errors": ["Against measurements on small molecules, ωB97M-V missed three of our five marks. Its reaction enthalpies are off by 7 kJ/mol on average (8%) in 27 cases with no transition metal, which passed, and by 20 (24%) in 14 with one, which missed. Its 16 rates of abstraction are off threefold on average, which passed. Its 12 other rates are off twentyfold, and their changes between like cases by 106%, which missed. The worst are its only two of transition metals: Ti(NMe2)4 with NH3 is ten million times too slow, for no known reason, and Fe(CO)4 with H2, which changes spin, 20,000 times too fast. Its 20 activation energies are off by 7 kJ/mol (42%), which missed. In that order CCSD(T), which lacks that Ti case, is off by 6%, 16%, elevenfold, eightfold and 21%. Four more cases have no calculated rate. Nearly all the rates are of silanes and germanes, and none is of Mo, W, Ru, Rh or Ir, nor of an exchange between centres, a silylation, an addition to an oxo or a transfer of O.", "In 47 random cases with a rate, most of them small, a separate search from other random starts gave one over ten times higher in 1 (2%), by 300,000 times, and over ten times lower in 2.", "DFT refines only the potential's lowest saddle for a stage, unless that fails. "], "molecules": {"Ta((CH3)3CN)(N(CH3)2)3": {"spin": "singlet", "reacting_bonds": ["Ta–N 2.00 Å, order 1.06"], "charges_e": ["Ta +0.67"], "dipole_D": 1.52, "symmetry_number": 3}, "CH3CH(CH3)OH": {"spin": "singlet", "reacting_bonds": ["H–O 0.96 Å, order 0.98"], "dipole_D": 1.7, "symmetry_number": 1}, "Ta(CH3CH(CH3)O)((CH3)3CN)(N(CH3)2)2": {"spin": "singlet", "reacting_bonds": ["Ta–O 1.92 Å, order 1.03"], "charges_e": ["Ta +0.69"], "dipole_D": 0.77, "symmetry_number": 1}, "HN(CH3)2": {"spin": "singlet", "reacting_bonds": ["H–N 1.01 Å, order 0.98"], "dipole_D": 1.07, "symmetry_number": 1}}, "reaction_enthalpy_at_298_K_kJ_mol": {"ωB97M-V": -65.5, "PW6B95-D3(BJ)": -64.4, "PBE0-D3(BJ)": -62.4, "r²SCAN-D4": -65.4, "range": "3.1 kJ/mol, 5% of their mean size", "signs": "agree"}, "of_which_zero_point_kJ_mol": 2.0, "reaction_entropy_at_298_K_J_mol_K": 1.7, "ωB97M-V_reaction_free_energy_at_1_bar_kJ_mol": {"100 °C": -65.6, "200 °C": -64.8, "300 °C": -63.8, "400 °C": -62.7}, "paths": [{"whole_spin": "singlet", "tries": 224, "path": "The lowest found. A lower one may exist.", "stages": [{"saddle_between": "the reactants' complex and the products' complex, by descents on the potential, whose saddle is like this one", "imaginary_mode_cm-1": "629i", "enthalpy_over_the_free_reactants_at_298_K_kJ_mol": {"ωB97M-V": -31.9, "PW6B95-D3(BJ)": -23.4, "PBE0-D3(BJ)": -31.9, "r²SCAN-D4": -37.6, "range": "14.2 kJ/mol, 46% of their mean size", "signs": "agree"}, "of_which_zero_point_kJ_mol": -3.0, "entropy_at_298_K_J_mol_K": -197.3, "parting": ["Ta–N 2.17 Å, order 0.71", "H–O 1.12 Å, order 0.60"], "forming": ["Ta–O 2.26 Å, order 0.45", "H–N 1.41 Å, order 0.31"], "charge_on_the_first_reactants_atoms_e": -0.03, "structure_Å": "Ta 0.00 0.00 0.00; C 1.22 2.50 -2.62; H 2.17 1.98 -2.40; H 1.37 3.12 -3.52; H 0.98 3.16 -1.77; C 0.09 1.48 -2.83; C 0.42 0.57 -4.02; H -0.38 -0.17 -4.17; H 1.36 0.02 -3.85; H 0.52 1.15 -4.95; C -1.23 2.22 -3.09; H -1.48 2.86 -2.23; H -1.16 2.85 -3.99; H -2.05 1.50 -3.23; N -0.04 0.67 -1.64; C 2.94 -0.60 -0.82; H 2.50 -0.41 -1.80; H 3.36 -1.62 -0.82; H 3.79 0.10 -0.68; N 1.94 -0.43 0.22; C 2.49 -0.69 1.54; H 2.88 -1.72 1.64; H 3.33 0.00 1.76; H 1.72 -0.54 2.32; C -0.27 -2.84 0.98; H -0.86 -3.77 1.06; H -0.46 -2.26 1.91; H 0.81 -3.11 0.98; N -0.64 -2.06 -0.19; C -0.34 -2.77 -1.43; H 0.74 -2.94 -1.55; H -0.69 -2.18 -2.29; H -0.85 -3.76 -1.45; C 0.78 2.50 1.44; H 0.24 3.45 1.32; H 1.38 2.57 2.37; H 1.49 2.40 0.60; N -0.12 1.37 1.49; C -1.04 1.44 2.61; H -1.64 2.37 2.58; H -0.49 1.44 3.57; H -1.73 0.59 2.60; C -4.53 -0.54 -0.18; H -4.82 -0.53 0.89; H -5.35 -0.11 -0.77; H -4.40 -1.59 -0.49; C -3.24 0.25 -0.38; H -2.95 0.21 -1.45; C -3.38 1.70 0.03; H -2.41 2.22 -0.06; H -3.71 1.78 1.08; H -4.11 2.22 -0.61; O -2.19 -0.36 0.39; H -1.83 -1.36 0.03"}], "lowest_complexes_found": [{"what": "the products' complex", "enthalpy_over_the_free_reactants_at_298_K_kJ_mol": {"ωB97M-V": -122.3, "PW6B95-D3(BJ)": -115.6, "PBE0-D3(BJ)": -111.8, "r²SCAN-D4": -116.8, "range": "10.5 kJ/mol, 9% of their mean size", "signs": "agree"}, "entropy_at_298_K_J_mol_K": -195.2, "parting": ["Ta–N 2.41 Å, order 0.33", "H–O 2.55 Å, order 0.00"], "forming": ["Ta–O 1.98 Å, order 0.91", "H–N 1.02 Å, order 0.95"], "charge_on_the_first_reactants_atoms_e": 0.09}, {"what": "the reactants' complex", "enthalpy_over_the_free_reactants_at_298_K_kJ_mol": {"ωB97M-V": -34.7, "PW6B95-D3(BJ)": -34.3, "PBE0-D3(BJ)": -32.8, "r²SCAN-D4": -32.5, "range": "2.2 kJ/mol, 7% of their mean size", "signs": "agree"}, "entropy_at_298_K_J_mol_K": -176.1, "parting": ["Ta–N 2.02 Å, order 0.99", "H–O 0.97 Å, order 0.94"], "forming": ["Ta–O 3.93 Å, order 0.00", "H–N 2.07 Å, order 0.03"], "charge_on_the_first_reactants_atoms_e": 0.05}]}], "rates": {"°C": [100, 200, 300, 400], "log10_rate_constant_cm3_per_molecule_and_s": {"ωB97M-V": [-12.3, -13.2, -13.7, -14.0], "PW6B95-D3(BJ)": [-13.5, -14.1, -14.5, -14.7], "PBE0-D3(BJ)": [-12.3, -13.2, -13.7, -14.0], "r²SCAN-D4": [-11.5, -12.5, -13.2, -13.6], "range": [2.0, 1.6, 1.3, 1.1]}, "ωB97M-V_log10_chance_per_collision": [-2.8, -3.7, -4.3, -4.6], "ωB97M-V_limited_at_300_°C_by": "a saddle", "ωB97M-V_tunnelling_factor_at_the_highest_saddle": [1.0, 1.0, 1.0, 1.0]}, "doubts": ["Some of these results are doubtful; see the notes after them."], "notes_on_the_results": {"doubts": ["Its highest saddle lies below the free reactants in electronic energy, where transition-state theory overstates the rate. No barrier was sought on the way into the complex before it."]}, "run_times": ["search over shapes, conformers and spins, with the learned potential OrbMol-v2, 2 runs (42 to 44 atoms): 228 to 234 s each on 16 vCPUs (AMD EPYC, Intel Xeon).", "ωB97X-D3(BJ) relaxations and vibrations, and single points in four functionals, in PySCF, 2 runs (42 to 44 atoms): 6,239 to 8,764 s each on 32 vCPUs (AMD EPYC, Intel Xeon).", "search over shapes, conformers and spins, with the learned potential OrbMol-v2, 2 runs (10 to 12 atoms): 19 to 25 s each on 4 vCPUs (AMD EPYC).", "ωB97X-D3(BJ) relaxations and vibrations, and single points in four functionals, in PySCF, 2 runs (10 to 12 atoms): 95 to 201 s each on 4 vCPUs (AMD EPYC).", "search for a reaction's path, with the learned potential OrbMol-v2 (54 atoms): 5,787 s on 16 vCPUs (AMD EPYC).", "ωB97X-D3(BJ) saddle search and vibrations, and single points in four functionals, in PySCF (54 atoms): 32,847 s on 32 vCPUs (AMD EPYC).", "ωB97X-D3(BJ) relaxation of a complex, its vibrations, and single points in four functionals, in PySCF, 2 runs (54 atoms): 29,446 to 30,485 s each on 32 vCPUs (AMD EPYC).", "search for a reaction's path, with the learned potential OrbMol-v2 (54 atoms): 2,715 s on 32 vCPUs (AMD EPYC)."]}